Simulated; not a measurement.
{"title": "Diffusion of Sn through CoSi₂, as an interstitial", "series": ["Guests in CoSi₂, between the sites", "Sn in silicides, between the sites"], "method": "Plane-wave PAW DFT in our DFT code, in a neutral periodic cell of the ideal crystal, of fixed size, at 0 K, with no zero-point energy or spin–orbit coupling. The learned potential PET-OMat-S 1.0 proposed starting structures, and gives none of the values. r²SCAN relaxed them with quicker settings: a 2×2×2 k-mesh, a smearing of 0.2 eV, coarser grids, larger cores for a host's late metals, and plane waves that fade out around 390 eV. r²SCAN's energies are single points at those structures, on a 5×5×5 mesh (interpolated from a coarser one) with that cutoff at 510 eV and a search for lower electronic and magnetic states, and are extrapolated from a smearing of 0.1 eV to none. PBEsol, RPBE and optB86b-vdW gave single points on the coarse mesh, with spin only where r²SCAN has moments and with those structures stretched to each one's own lattice, and take r²SCAN's correction for the mesh.", "search": "Since a low form had been set aside, a wider search let a displaced atom go about 6.2 Å from the guest, in place of 4.7. That one is kept. In it the potential found 28 forms and tried 95 paths between them. Over all the searches, r²SCAN made 56 relaxations, screened the saddles that could matter by single points, and made 21 climbing-image elastic bands, from bent starts. No saddle's vibrations were calculated. The search lets the guest push out a host atom that stays near, but adds no other defect to the ideal crystal. This is diffusion through the perfect lattice, while in a real film grain boundaries are often much faster.", "definitions": "The migration barrier is the highest saddle of the lowest path found on which the guest can travel without end, over the defect's lowest form. The highest saddle over the guest's own element is the solution energy plus the barrier. The guest comes from white (β) Sn. A relaxation volume is by how much the defect would swell a free crystal, and directions are on the conventional cell's three axes.", "known_errors": "Interstitials' barriers in compounds haven't been checked against measurements. In tests, a final mesh 1.6 times as dense moved 9 barriers by 0.01 eV on average (0.4% of their size, and 0.03 eV at most), and 21 vacancies' formation energies by 0.03 eV on average (1.4% of their size, and 0.13 eV at most). Cells of twice the size moved 14 barriers by 0.09 eV on average (3.0% of their size, and 0.39 eV at most), and 12 vacancies' formation energies by 0.07 eV on average (2.3% of their size, and 0.29 eV at most). VASP in our DFT code's place moved 7 barriers by 0.01 eV on average (0.3% of their size, and 0.02 eV at most), and 4 vacancies' formation energies by 0.01 eV on average (0.3% of their size, and 0.02 eV at most). The search can miss a lower path or form. Of 53 routes that a test searched again, twice as hard and with other potentials, 4 ended with a saddle or a resting form over 0.1 eV lower, and 2 with one that much higher, by up to 23% of the barrier. ", "host": {"name": "CoSi₂", "structure": "fluorite", "space_group": "Fm-3m (225)", "r²SCAN lattice constants, Å": [5.316, 5.316, 5.316], "r²SCAN bulk modulus, GPa": 197, "supercell": "192 sites, at least 15.04 Å from their images", "formation energy, eV per atom": {"r²SCAN": -0.41, "PBEsol": -0.58, "RPBE": -0.41, "optB86b-vdW": -0.45}, "r²SCAN mean Bader charges, e": {"Co": -1.16, "Si": 0.58}, "r²SCAN chemical potentials, in eV from the pure elements'": {"Co-rich": {"Co": 0.0, "Si": -0.62}, "Si-rich": {"Co": -1.23, "Si": 0.0}}}, "values": {"migration barrier, eV": {"r²SCAN": 2.82, "PBEsol": 2.63, "RPBE": 2.48, "optB86b-vdW": 2.52}, "solution energy, eV": {"r²SCAN": 3.19, "PBEsol": 2.99, "RPBE": 3.01, "optB86b-vdW": 3.14}, "highest saddle over the guest's own element, eV": {"r²SCAN": 6.01, "PBEsol": 5.62, "RPBE": 5.49, "optB86b-vdW": 5.65}, "directions": "That barrier is for travel in all three dimensions.", "agreement": "r²SCAN, PBEsol, RPBE and optB86b-vdW put the migration barrier from 2.48 to 2.82 eV, a spread of 12% of r²SCAN's value."}, "rates": {"about": "Each is log₁₀ of a rate in s⁻¹, as ν exp(−E/kT) with that functional's energy. ν is 6.1 THz, the frequency in a sine-shaped well of the limiting hop's r²SCAN height, length and mass. That leaves out the entropy and the number of equivalent hops, which can add two or more decades, and an error of 0.1 eV is 0.75 decades at 400 °C.", "one interstitial's passages over the highest saddle": {"100 °C": {"r²SCAN": -25.3, "PBEsol": -22.7, "RPBE": -20.7, "optB86b-vdW": -21.2}, "400 °C": {"r²SCAN": -8.3, "PBEsol": -6.9, "RPBE": -5.8, "optB86b-vdW": -6.1}, "800 °C": {"r²SCAN": -0.5, "PBEsol": 0.4, "RPBE": 1.1, "optB86b-vdW": 1.0}}}, "the lowest form, in r²SCAN": {"form": "The guest is on a site of Si, 0.04 Å from its centre. An atom of Si (2.5 Å from the guest) stands on a site of Co. An atom of Co (4.1 Å from the guest) lies off the sites, 2.25 Å from an atom of Si.", "guest's nearest atoms' distances, Å": {"Co": [2.41, 2.41, 2.41], "Si": [2.53, 2.73, 2.73, 2.74, 2.83, 2.83, 2.83]}, "guest's Bader charge, e": 0.53, "guest's Bader volume, Å³": 16.6, "guest's moment, μB": 0.0, "relaxation volume, Å³": 21.8, "atoms around the guest (x y z from it, Å)": "Co -1.39 1.40 -1.39; Co -1.36 -1.38 1.43; Co 1.43 -1.38 -1.36; Si 1.49 1.39 1.49; Si 0.03 0.01 -2.73; Si -2.73 0.00 0.03; Si 0.03 -2.74 0.03; Si -0.19 2.81 -0.19; Si -0.07 -0.07 2.82; Si 2.82 -0.07 -0.07"}, "the highest saddle, in r²SCAN": {"on a hop in which": "an atom of Si moves 2.26 Å and an atom of Si moves 2.01 Å", "guest's nearest atoms' distances, Å": {"Co": [2.41, 2.44, 2.45, 2.49], "Si": [2.73, 2.74, 2.74, 2.74, 2.78, 2.82, 2.96]}, "guest's moment, μB": 0.0, "relaxation volume, Å³": 26.7, "atoms around the guest (x y z from it, Å)": "Co -1.38 -1.42 -1.37; Co 1.40 1.39 -1.43; Co -1.43 1.39 1.41; Co 1.42 -1.36 1.52; Si 0.00 2.73 0.01; Si 0.00 -0.01 -2.74; Si 0.02 -2.74 0.04; Si -2.74 -0.02 0.02; Si -0.20 0.02 2.77; Si 2.81 0.02 -0.20; Si 2.15 0.74 1.90"}, "path": {"about": "Energies here are r²SCAN's with the quicker settings, over form A, which is the lowest with the final ones. These hops can be repeated without end, and each round advances the guest by 1.88 Å along [1 0 1] on average.", "forms": {"A": {"energy, eV": 0.0, "form": "The guest is on a site of Si, 0.04 Å from its centre. An atom of Si (2.5 Å from the guest) stands on a site of Co. An atom of Co (4.1 Å from the guest) lies off the sites, 2.25 Å from an atom of Si."}, "B": {"energy, eV": 0.38, "form": "The guest is on a site of Co, 0.12 Å from its centre. An atom of Co (2.5 Å from the guest) lies off the sites, 2.39 Å from an atom of Si."}, "C": {"energy, eV": 1.33, "form": "The guest lies off the sites, 0.72 Å from the nearest. Empty or shared sites: Si (0.7 Å from the guest), Co (1.6 Å from the guest). An atom of Si (2.8 Å from the guest) lies off the sites, 2.41 Å from an atom of Si. An atom of Co (3.7 Å from the guest) lies off the sites, 2.31 Å from an atom of Si."}, "D": {"energy, eV": 1.4, "form": "The guest is on a site of Si, 0.17 Å from its centre. An atom of Si (2.7 Å from the guest) lies off the sites, 2.32 Å from an atom of Si."}, "E": {"energy, eV": 0.86, "form": "The guest is on a site of Si, 0.06 Å from its centre. An atom of Si (4.4 Å from the guest) lies off the sites, 2.36 Å from an atom of Co."}}, "hops": [{"from": "B", "to": "C", "in which": "an atom of Si moves 1.77 Å and the guest moves 1.52 Å", "top, eV": 1.64}, {"from": "C", "to": "D", "in which": "an atom of Co moves 2.39 Å", "top, eV": 2.32}, {"from": "D", "to": "E", "in which": "an atom of Si moves 2.26 Å and an atom of Si moves 2.01 Å", "top, eV": 2.88}, {"from": "E", "to": "E", "in which": "an atom of Si moves 2.15 Å and an atom of Si moves 2.15 Å", "top, eV": 2.11}, {"from": "E", "to": "D", "in which": "an atom of Si moves 2.26 Å and an atom of Si moves 2.01 Å", "top, eV": 2.88}, {"from": "D", "to": "C", "in which": "an atom of Co moves 2.39 Å", "top, eV": 2.32}, {"from": "C", "to": "B", "in which": "an atom of Si moves 1.77 Å and the guest moves 1.52 Å", "top, eV": 1.64}]}, "run_times": ["r²SCAN relaxation of the perfect supercell, in our DFT code (192 atoms): 121 s on 16 vCPUs (AMD EPYC).", "r²SCAN single points at the full cutoff, on the fine mesh with a search for lower electronic states, and on the coarse mesh, in our DFT code, 4 runs (192 to 193 atoms): 898 to 3,205 s each on 32 vCPUs (AMD EPYC, Intel Xeon).", "single points in PBEsol, RPBE, optB86b-vdW, in our DFT code, 2 runs (192 to 193 atoms): 211 to 2,163 s each on 8 vCPUs (AMD EPYC, Intel Xeon).", "relaxations of a reference crystal or molecule in each functional, in our DFT code, 8 runs (2 to 8 atoms): 6 to 29 s each on 8 vCPUs (AMD EPYC).", "a search for forms and paths with the learned potential PET-OMat-S 1.0, which only proposes structures, 2 runs (193 atoms): 3,033 to 4,664 s each on 8 vCPUs (AMD EPYC, Intel Xeon).", "a stretch of the search for the lowest path, which is many r²SCAN relaxations and elastic bands, in our DFT code, 10 runs (193 atoms): 7 to 3,927 s each on 16 vCPUs (AMD EPYC, Intel Xeon)."]}